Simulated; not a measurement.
{"material": "R-3m Pt₂Te₃(0001) on I-43d Bi₄Si₃O₁₂(110)", "family": "metals on semiconductors and insulators", "design": {"substrate": "Bi4Si3O12", "film": "Pt2Te3", "fit": 1}, "method": "One abrupt interface between two stoichiometric slabs in vacuum, at 0 K, with the film strained to the substrate. Indices are on the axes of each space group's standard setting. Each crystal was relaxed beforehand in r²SCAN+rVV10 in VASP. The learned potential PET-MAD ranked its faces and endings, and with D3 chose the arrangement, and but for magnetic metals and some other magnets set the film's thinning and inner displacements and each slab's far face, which DFT holds as they are. r²SCAN+rVV10 in our DFT code (PAW, 480 eV, dipole correction) relaxed up to 6 Å on each side of the interface, and the same atoms of each slab alone, for up to three pairs of endings. The values are those of the pair with the highest work of separation less the cost of its two cuts, which is the potential's less what the bare slabs gain in DFT. Band edges are those of the unstrained bulk crystals in HSE06, plus any spin–orbit shift, lined up by the atoms' potentials in each slab's middle, and followed to the interface along any field there. The spin–orbit shifts of Bi₄Si₃O₁₂ are HSE06's own, on that build. They're how far the whole zone's edges move, against the mean potential, when the coupling is turned on.", "check_against_measurements": {"summary": "The barriers were compared with published measurements on 249 pairs, whatever face was measured and with a pair's two barriers related by its measured gap, and were 0.45 eV off for electrons and 0.53 for holes (root mean square), with the largest misses on wide gaps. Their differences between two substrates under one metal beat predicting none, though for electrons only narrowly without the gaps of over 5 eV, but those between two metals on one substrate didn't: they were 0.44 eV off against 0.38, though 70% of those measured at 0.2 eV or more had the right sign. The works were compared with those of 62 pairs, mostly from liquid drops on ceramics or glass and then raised by 28% (the median by which the solid metals' calculated surface energies exceed their liquids' measured surface tensions), and were 0.76 J/m² too high on average, most of all on nitrides, SiC and diamond, and their differences were worse than predicting none (1.04 against 0.54 J/m²). The dipole is unchecked. Where two metals' barriers were calculated to differ by 0.65 eV or more, the measured difference was typically a third of that, so a ranking of metals is the calculation's, and may not hold in real contacts. The 25 electron barriers that were calculated at 0.6 eV or less, with 1.5 eV or more for holes, were 0.5 eV too low on average. About a fifth of the library was added after this comparison: most of its magnets, ordered alloys and semimetals, every crystal of over 24 atoms, and those with Pr, Nd or a noble gas. Eleven electron barriers with those metals, seven of them Cr's, were then 0.77 eV off, or 0.43 without Cr on BN, which was 2.2 eV too low. Three more were stopped unfinished.", "properties": {"electron barrier": {"bar": "missed, with an error in a change of substrate of 0.63 eV, against a bar of 0.40 and 1.31 for predicting no change", "least_change_taken_as_resolved": "0.65 eV"}, "hole barrier": {"bar": "missed, with an error in a change of substrate of 0.80 eV, against a bar of 0.40 and 1.71 for predicting no change", "least_change_taken_as_resolved": "0.8 eV"}}, "failed": {"a barrier's change between two metals on one substrate": "an error of 0.44 eV, against a bar of 0.40 and 0.38 for predicting no change", "work of separation": "an error in a change of 1.04 J/m², against a bar of 0.45 and 0.54 for predicting no change"}}, "known_limit": "Against measurements of liquid metals on crystals with a gap, this method's works of separation did worse than predicting no change. They are those of ideal, clean faces, and can be many times the measured ones, above all on diamond, SiC and nitrides.", "warnings": ["Only those faces of Bi₄Si₃O₁₂ that have small cells were tried, so it may have one of lower energy.", "Nothing tests how far the two crystals would react in time, or whether this interface could be grown. Other faces, endings or oxygen contents can give very different values."], "caution": "Some of these results are doubtful; see the notes after them.", "substrate": {"formula": "Bi4Si3O12", "space_group": "I-43d", "lattice_lengths_A": [10.239, 10.239, 10.239], "face": "(110)", "cells_in_the_ending": 1, "outer_planes_before_relaxing": "O, Bi at 0.6 Å, O at 1.1 Å, BiSiO₂ at 1.7 Å (the cut goes through a plane of Bi₂, and leaves it partly filled, with Bi)", "on_the_relaxed_bare_face": "each element's outermost atom lies at a depth of 0.0 Å for O, 0.7 Å for Bi and 1.3 Å for Si", "hse06_gap_eV": 4.69, "r2scan_rvv10_gap_without_spin_orbit_coupling_eV": 4.54, "spin_orbit_coupling_included": true, "bare_ionisation_energy_eV": 7.23, "bare_electron_affinity_eV": 2.54}, "film": {"formula": "Pt2Te3", "space_group": "R-3m", "lattice_lengths_A": [4.014, 4.014, 51.778], "face": "(0001)", "cells_in_the_ending": 1, "outer_planes_before_relaxing": "Te, Pt at 1.4 Å, Te at 2.7 Å", "on_the_relaxed_bare_face": "each element's outermost atom lies at a depth of 0.0 Å for Te and 1.4 Å for Pt", "note": "The lattice lengths are the unstrained crystal's, and the bare levels the strained film's.", "bare_work_function_eV": 4.63}, "fit": "11 cells of Pt₂Te₃(0001) on 2 of Bi₄Si₃O₁₂(110), with [41-50] along [001], in 148.3 Å² and 300 atoms; the film is strained by +1.5% and −4.8% in the plane and +3.1% along its normal", "values": {"electron_barrier_eV": 1.6, "hole_barrier_eV": 3.09, "work_of_separation_J_per_m2": 0.24, "shortest_distance_across_A": 2.3, "interface_dipole_eV": 0.49}, "standard_errors": {}, "definitions": {"electron_barrier_eV": "The substrate's conduction edge less the Fermi level.", "hole_barrier_eV": "The Fermi level less the substrate's valence edge.", "work_of_separation_J_per_m2": "The energy to part the interface into two relaxed slabs, with the film still strained.", "shortest_distance_across_A": "The shortest distance between an atom of the substrate and one of the film.", "interface_dipole_eV": "How far joining raises the film's levels against the substrate's, from where a common vacuum level puts them."}, "search": ["the learned potential PET-MAD, with D3's dispersion, relaxed 32 placings, and has a work of separation of 0.31 J/m² for this one", "Bi₄Si₃O₁₂ ends, before relaxing and in one cell of its face, in O, Bi at 0.6 Å, O at 1.1 Å, BiSiO₂ at 1.7 Å (the cut goes through a plane of Bi₂, and leaves it partly filled, with Bi)", "Pt₂Te₃ ends, before relaxing and in one cell of its face, in Te, Pt at 1.4 Å, Te at 2.7 Å"], "other_endings": [], "bonding": "shortest distance across 2.30 Å (Te–O, the film's atom first); contacts within 1.17 times their covalent radii and 0.7 Å of both atoms' shortest: Te–O 0.7 per nm² at 2.30 Å, Te–Bi 1.3 per nm² at 3.10–3.33 Å", "structure": {"cell_A": [[5.911, 8.36, 0.0], [-11.823, 8.36, 0.0], [0.0, 0.0, 50.4]], "symbols": "O Bi O Si O O Bi O O Si O O Bi O O Si O O Bi Bi O O Si O O Bi O O Si O O Bi O O Si O O Bi Bi O O Si O O Bi O O Si O O Bi O O Si O O Bi Bi O O Si O O Bi O O Si O O Bi O O Si O O Bi Bi O O Si O O Bi O O Si O O Bi O O Si O Bi O O Bi O Si O O Bi O O Si O O Bi O O Si O O Bi Bi O O Si O O Bi O O Si O O Bi O O Si O O Bi Bi O O Si O O Bi O O Si O O Bi O O Si O O Bi Bi O O Si O O Bi O O Si O O Bi O O Si O O Bi Bi O O Si O O Bi O O Si O O Bi O O Si O Bi O Te Pt Te Te Pt Pt Te Te Pt Te Te Pt Te Te Pt Pt Te Te Pt Te Te Pt Te Te Pt Pt Te Te Pt Te Te Pt Te Te Pt Pt Te Te Pt Te Te Pt Te Te Pt Pt Te Te Pt Te Te Pt Te Te Pt Pt Te Te Pt Te Te Pt Te Te Pt Pt Te Te Pt Te Te Pt Te Te Pt Pt Te Te Pt Te Te Pt Te Te Pt Pt Te Te Pt Te Te Pt Te Te Pt Pt Te Te Pt Te Te Pt Te Te Pt Pt Te Te Pt Te", "substrate_atoms": 190, "positions_from_the_learned_potential_A": [[-1.24, 4.66, 7.21], [-6.41, 13.18, 7.92], [-7.72, 11.58, 8.17], [-0.74, 3.81, 8.48], [-0.19, 2.3, 8.35], [-5.17, 12.06, 9.25], [0.67, 7.05, 8.82], [-7.64, 9.06, 9.08], [4.49, 8.1, 9.32], [-8.01, 10.59, 9.42], [0.28, 4.7, 9.43], [-9.59, 10.73, 9.86], [0.36, 1.0, 9.87], [-6.96, 13.91, 10.0], [2.39, 6.4, 9.85], [3.93, 6.91, 10.23], [-0.51, 7.37, 10.54], [-7.22, 11.0, 10.81], [-5.74, 12.49, 11.4], [1.61, 4.24, 11.11], [0.07, 2.56, 11.61], [3.82, 7.35, 11.79], [-0.73, 6.8, 12.06], [-5.27, 14.86, 12.27], [0.09, 5.42, 12.3], [-6.94, 9.03, 12.33], [-5.26, 10.43, 12.6], [-7.31, 12.96, 12.85], [-0.73, 2.07, 12.99], [-0.2, 7.9, 13.14], [-0.2, 0.61, 13.41], [-6.91, 15.31, 13.62], [2.12, 4.02, 13.66], [-7.96, 10.41, 13.69], [-8.13, 12.02, 13.88], [2.76, 8.21, 14.2], [-0.57, 3.07, 14.27], [0.48, 4.92, 14.79], [-9.87, 9.1, 14.79], [-2.05, 7.25, 15.3], [-7.59, 12.39, 15.38], [2.22, 7.84, 15.69], [2.38, 6.23, 15.89], [0.64, 8.2, 15.92], [-5.43, 11.13, 15.96], [-1.68, 4.79, 16.17], [1.28, 3.72, 16.44], [-2.22, 6.27, 16.6], [-5.79, 8.72, 16.76], [-6.75, 14.65, 17.03], [3.43, 4.86, 17.24], [-10.22, 9.61, 17.28], [-3.79, 10.59, 17.31], [0.74, 2.61, 17.5], [-6.48, 11.61, 17.82], [-1.35, 6.75, 17.89], [-8.83, 8.36, 18.41], [-4.39, 8.36, 18.41], [3.08, 6.75, 18.92], [0.91, 3.25, 19.0], [-6.65, 10.97, 19.31], [-8.22, 10.59, 19.51], [-5.79, 9.61, 19.54], [-1.0, 4.86, 19.58], [0.64, 6.29, 19.79], [-10.16, 8.69, 20.18], [2.21, 6.26, 20.19], [-6.12, 12.09, 20.37], [2.75, 4.78, 20.62], [-9.87, 11.09, 20.85], [5.11, 8.18, 20.97], [-2.07, 6.21, 20.93], [-2.2, 7.81, 21.2], [-0.18, 4.1, 21.47], [2.41, 7.19, 21.54], [-5.42, 9.18, 22.04], [-7.01, 13.3, 21.92], [-8.08, 11.52, 22.58], [-1.71, 8.1, 22.74], [-0.73, 3.83, 22.98], [-0.51, 2.22, 23.22], [-5.33, 12.2, 22.99], [0.81, 6.81, 23.2], [-7.56, 9.05, 23.25], [4.3, 8.06, 23.81], [-8.07, 10.48, 23.86], [-0.11, 4.83, 24.06], [-9.55, 10.35, 24.46], [0.51, 0.84, 24.44], [-6.95, 13.94, 24.35], [2.34, 6.38, 24.53], [3.86, 6.83, 24.8], [-7.04, 10.98, 25.02], [-5.66, 12.51, 25.18], [4.17, 7.17, 26.34], [-4.19, 13.02, 7.21], [-3.45, 4.82, 7.92], [1.14, 11.58, 8.17], [-3.69, 12.17, 8.48], [-3.14, 10.66, 8.35], [-2.22, 3.7, 9.25], [-8.19, 7.05, 8.82], [1.23, 9.06, 9.08], [-4.37, 8.1, 9.32], [0.85, 10.59, 9.42], [-2.67, 13.06, 9.43], [-0.72, 10.73, 9.86], [-2.6, 9.36, 9.87], [-4.01, 5.55, 10.0], [-6.48, 6.4, 9.85], [-4.94, 6.91, 10.23], [-9.37, 7.37, 10.54], [1.65, 11.0, 10.81], [-2.78, 4.13, 11.4], [-1.34, 12.6, 11.11], [-2.89, 10.92, 11.61], [-5.05, 7.35, 11.79], [-9.6, 6.8, 12.06], [-2.31, 6.5, 12.27], [-2.86, 13.78, 12.3], [1.93, 9.03, 12.33], [-2.31, 2.07, 12.6], [-4.35, 4.6, 12.85], [-3.69, 10.43, 12.99], [-9.06, 7.9, 13.14], [-3.15, 8.97, 13.41], [-3.95, 6.95, 13.62], [-0.84, 12.38, 13.66], [0.91, 10.41, 13.69], [-5.17, 3.66, 13.88], [-6.11, 8.21, 14.2], [-3.53, 11.43, 14.27], [-2.48, 13.28, 14.79], [-1.0, 9.1, 14.79], [-5.0, 15.61, 15.3], [-4.63, 4.03, 15.38], [-6.65, 7.84, 15.69], [-6.48, 6.23, 15.89], [-8.22, 8.2, 15.92], [-2.48, 2.77, 15.96], [-4.63, 13.15, 16.17], [-1.68, 12.08, 16.44], [-5.17, 14.63, 16.6], [3.08, 8.72, 16.76], [-3.79, 6.29, 17.03], [-5.43, 4.86, 17.24], [-1.35, 9.61, 17.28], [-0.84, 2.23, 17.31], [-2.22, 10.97, 17.5], [-3.53, 3.25, 17.82], [-4.31, 15.11, 17.89], [0.04, 8.36, 18.41], [4.47, 8.36, 18.41], [-5.79, 6.75, 18.92], [-2.05, 11.61, 19.0], [2.22, 10.97, 19.31], [0.64, 10.59, 19.51], [3.08, 9.61, 19.54], [-3.95, 13.22, 19.58], [-8.22, 6.29, 19.79], [-1.29, 8.69, 20.18], [-6.65, 6.26, 20.19], [-3.15, 3.71, 20.38], [-6.12, 4.78, 20.62], [-1.01, 11.06, 20.85], [-3.76, 8.22, 20.96], [-4.97, 14.57, 21.0], [-5.15, 16.17, 21.21], [-3.09, 12.41, 21.41], [-6.45, 7.2, 21.54], [3.46, 9.14, 22.08], [-4.09, 4.94, 21.89], [0.87, 11.43, 22.54], [-10.57, 8.16, 22.75], [-3.67, 12.15, 22.9], [-3.39, 10.55, 23.2], [-2.38, 3.99, 23.13], [-8.16, 6.88, 23.1], [1.41, 9.0, 23.41], [-4.63, 8.13, 23.78], [0.82, 10.47, 23.87], [-3.15, 13.21, 23.98], [-0.69, 10.34, 24.4], [-2.43, 9.16, 24.43], [-4.35, 5.59, 24.32], [-6.76, 6.63, 24.6], [-5.19, 6.95, 24.76], [1.79, 11.06, 25.06], [-2.91, 4.35, 25.23], [-4.79, 7.36, 26.28], [-2.07, 3.39, 43.19], [-2.62, 5.62, 41.75], [-0.49, 4.81, 40.34], [-2.12, 3.2, 37.59], [-2.68, 5.43, 36.35], [-4.3, 3.88, 34.85], [-2.17, 3.07, 33.6], [-2.75, 5.26, 30.83], [-0.6, 4.43, 29.44], [-2.24, 2.81, 28.11], [0.08, 10.99, 43.19], [-6.38, 4.86, 41.75], [-4.25, 4.05, 40.34], [0.03, 10.8, 37.59], [-6.44, 4.67, 36.35], [-2.15, 11.48, 34.85], [-0.02, 10.67, 33.6], [-0.54, 12.89, 30.8], [-4.35, 3.63, 29.52], [-0.06, 10.46, 28.06], [-1.0, 7.19, 43.19], [-1.55, 9.42, 41.75], [0.59, 8.61, 40.34], [-1.05, 7.0, 37.59], [-1.6, 9.23, 36.35], [-3.22, 7.68, 34.85], [-1.09, 6.87, 33.6], [-1.77, 9.11, 30.94], [0.43, 8.25, 29.52], [-1.11, 6.7, 28.0], [-2.61, 14.03, 43.19], [-9.07, 7.9, 41.75], [-6.94, 7.09, 40.34], [-2.66, 13.84, 37.59], [-9.13, 7.71, 36.35], [-4.84, 14.52, 34.85], [-2.7, 13.7, 33.6], [-9.12, 7.53, 30.83], [-7.02, 6.74, 29.34], [-2.77, 13.5, 27.97], [-3.68, 10.23, 43.19], [-4.24, 12.46, 41.75], [-2.1, 11.65, 40.34], [-3.74, 10.04, 37.59], [-4.29, 12.27, 36.35], [-5.91, 10.72, 34.85], [-3.78, 9.91, 33.6], [-4.34, 12.11, 30.9], [-2.22, 11.31, 29.47], [-3.81, 9.76, 28.02], [-4.76, 6.43, 43.19], [-5.31, 8.66, 41.75], [-3.18, 7.85, 40.34], [-4.81, 6.24, 37.59], [-5.37, 8.47, 36.35], [-6.99, 6.92, 34.85], [-4.85, 6.11, 33.6], [-5.43, 8.29, 30.82], [-3.28, 7.5, 29.41], [-4.85, 5.97, 27.89], [-11.21, 8.71, 43.19], [0.06, 2.58, 41.75], [-9.62, 10.13, 40.34], [-11.26, 8.52, 37.59], [0.01, 2.39, 36.35], [4.3, 9.2, 34.85], [-11.3, 8.39, 33.6], [-0.05, 2.2, 30.87], [-9.71, 9.77, 29.47], [-11.3, 8.21, 28.06], [-6.37, 13.27, 43.19], [4.9, 7.14, 41.75], [-4.79, 14.69, 40.34], [-6.42, 13.08, 37.59], [4.85, 6.95, 36.35], [3.22, 5.4, 34.85], [-6.46, 12.94, 33.6], [-7.02, 15.12, 30.9], [-4.87, 14.33, 29.47], [-6.56, 12.77, 28.16], [-7.44, 9.47, 43.19], [-8.0, 11.7, 41.75], [-5.86, 10.89, 40.34], [-7.5, 9.28, 37.59], [-8.05, 11.51, 36.35], [-9.67, 9.96, 34.85], [-7.54, 9.15, 33.6], [-8.11, 11.34, 30.91], [-5.97, 10.53, 29.47], [-7.6, 8.99, 27.98], [2.77, 7.95, 43.19], [2.21, 10.18, 41.75], [4.35, 9.37, 40.34], [2.71, 7.76, 37.59], [2.16, 9.99, 36.35], [0.54, 8.44, 34.85], [2.67, 7.63, 33.6], [2.12, 9.65, 30.94], [4.24, 8.94, 29.46], [2.65, 7.4, 27.94], [1.69, 4.15, 43.19], [1.14, 6.38, 41.75], [3.27, 5.57, 40.34], [1.64, 3.96, 37.59], [1.08, 6.19, 36.35], [-0.54, 4.64, 34.85], [1.6, 3.83, 33.6], [1.01, 6.02, 30.83], [3.13, 5.22, 29.46], [1.54, 3.62, 28.01]], "relaxed_positions_A": [[-1.24, 4.66, 7.21], [-6.41, 13.18, 7.92], [-7.72, 11.58, 8.17], [-0.74, 3.81, 8.48], [-0.19, 2.3, 8.35], [-5.17, 12.06, 9.25], [0.67, 7.05, 8.82], [-7.64, 9.06, 9.08], [4.49, 8.1, 9.32], [-8.01, 10.59, 9.42], [0.28, 4.7, 9.43], [-9.59, 10.73, 9.86], [0.36, 1.0, 9.87], [-6.96, 13.91, 10.0], [2.39, 6.4, 9.85], [3.93, 6.91, 10.23], [-0.51, 7.37, 10.54], [-7.22, 11.0, 10.81], [-5.74, 12.49, 11.4], [1.61, 4.24, 11.11], [0.07, 2.56, 11.61], [3.82, 7.35, 11.79], [-0.73, 6.8, 12.06], [-5.27, 14.86, 12.27], [0.09, 5.42, 12.3], [-6.94, 9.03, 12.33], [-5.26, 10.43, 12.6], [-7.31, 12.96, 12.85], [-0.73, 2.07, 12.99], [-0.2, 7.9, 13.14], [-0.2, 0.61, 13.41], [-6.91, 15.31, 13.62], [2.12, 4.02, 13.66], [-7.96, 10.41, 13.69], [-8.13, 12.02, 13.88], [2.76, 8.21, 14.2], [-0.57, 3.07, 14.27], [0.48, 4.92, 14.79], [-9.87, 9.1, 14.79], [-2.05, 7.25, 15.3], [-7.59, 12.39, 15.38], [2.22, 7.84, 15.69], [2.38, 6.23, 15.89], [0.64, 8.2, 15.92], [-5.43, 11.13, 15.96], [-1.68, 4.79, 16.17], [1.28, 3.72, 16.44], [-2.22, 6.27, 16.6], [-5.79, 8.72, 16.76], [-6.75, 14.65, 17.03], [3.43, 4.86, 17.24], [-10.22, 9.61, 17.28], [-3.79, 10.59, 17.31], [0.74, 2.61, 17.5], [-6.48, 11.61, 17.82], [-1.35, 6.75, 17.89], [-8.83, 8.36, 18.41], [-4.39, 8.36, 18.41], [3.08, 6.75, 18.92], [0.91, 3.25, 19.0], [-6.65, 10.97, 19.31], [-8.22, 10.59, 19.51], [-5.79, 9.61, 19.54], [-1.0, 4.86, 19.58], [0.64, 6.29, 19.79], [-10.15, 8.68, 20.13], [2.21, 6.26, 20.21], [-6.1, 12.1, 20.34], [2.74, 4.77, 20.6], [-9.86, 11.11, 20.87], [5.12, 8.18, 20.91], [-2.06, 6.22, 20.9], [-2.2, 7.82, 21.17], [-0.22, 4.04, 21.44], [2.4, 7.18, 21.56], [-5.41, 9.2, 22.05], [-6.98, 13.31, 21.94], [-8.07, 11.53, 22.55], [-1.71, 8.13, 22.69], [-0.72, 3.85, 22.98], [-0.57, 2.24, 23.27], [-5.33, 12.17, 22.94], [0.9, 6.85, 23.33], [-7.54, 9.07, 23.18], [4.38, 7.99, 23.7], [-8.07, 10.49, 23.83], [0.02, 4.83, 23.99], [-9.56, 10.34, 24.4], [0.49, 0.83, 24.46], [-6.95, 13.85, 24.26], [2.44, 6.42, 24.62], [4.01, 6.81, 24.8], [-7.03, 10.95, 24.98], [-5.66, 12.48, 25.2], [4.55, 7.18, 26.24], [-4.19, 13.02, 7.21], [-3.45, 4.82, 7.92], [1.14, 11.58, 8.17], [-3.69, 12.17, 8.48], [-3.14, 10.66, 8.35], [-2.22, 3.7, 9.25], [-8.19, 7.05, 8.82], [1.23, 9.06, 9.08], [-4.37, 8.1, 9.32], [0.85, 10.59, 9.42], [-2.67, 13.06, 9.43], [-0.72, 10.73, 9.86], [-2.6, 9.36, 9.87], [-4.01, 5.55, 10.0], [-6.48, 6.4, 9.85], [-4.94, 6.91, 10.23], [-9.37, 7.37, 10.54], [1.65, 11.0, 10.81], [-2.78, 4.13, 11.4], [-1.34, 12.6, 11.11], [-2.89, 10.92, 11.61], [-5.05, 7.35, 11.79], [-9.6, 6.8, 12.06], [-2.31, 6.5, 12.27], [-2.86, 13.78, 12.3], [1.93, 9.03, 12.33], [-2.31, 2.07, 12.6], [-4.35, 4.6, 12.85], [-3.69, 10.43, 12.99], [-9.06, 7.9, 13.14], [-3.15, 8.97, 13.41], [-3.95, 6.95, 13.62], [-0.84, 12.38, 13.66], [0.91, 10.41, 13.69], [-5.17, 3.66, 13.88], [-6.11, 8.21, 14.2], [-3.53, 11.43, 14.27], [-2.48, 13.28, 14.79], [-1.0, 9.1, 14.79], [-5.0, 15.61, 15.3], [-4.63, 4.03, 15.38], [-6.65, 7.84, 15.69], [-6.48, 6.23, 15.89], [-8.22, 8.2, 15.92], [-2.48, 2.77, 15.96], [-4.63, 13.15, 16.17], [-1.68, 12.08, 16.44], [-5.17, 14.63, 16.6], [3.08, 8.72, 16.76], [-3.79, 6.29, 17.03], [-5.43, 4.86, 17.24], [-1.35, 9.61, 17.28], [-0.84, 2.23, 17.31], [-2.22, 10.97, 17.5], [-3.53, 3.25, 17.82], [-4.31, 15.11, 17.89], [0.04, 8.36, 18.41], [4.47, 8.36, 18.41], [-5.79, 6.75, 18.92], [-2.05, 11.61, 19.0], [2.22, 10.97, 19.31], [0.64, 10.59, 19.51], [3.08, 9.61, 19.54], [-3.95, 13.22, 19.58], [-8.22, 6.29, 19.79], [-1.3, 8.7, 20.12], [-6.65, 6.25, 20.2], [-3.15, 3.72, 20.37], [-6.12, 4.77, 20.61], [-0.99, 11.08, 20.86], [-3.77, 8.22, 20.91], [-4.94, 14.57, 20.99], [-5.14, 16.18, 21.19], [-3.08, 12.4, 21.39], [-6.44, 7.2, 21.53], [3.5, 9.14, 22.1], [-4.06, 4.95, 21.93], [0.9, 11.45, 22.53], [-10.57, 8.21, 22.71], [-3.67, 12.16, 22.89], [-3.37, 10.58, 23.21], [-2.36, 4.1, 23.16], [-8.15, 6.91, 23.09], [1.53, 9.06, 23.46], [-4.63, 8.15, 23.74], [0.86, 10.5, 23.88], [-3.16, 13.24, 23.94], [-0.67, 10.31, 24.34], [-2.42, 9.15, 24.42], [-4.37, 5.64, 24.32], [-6.77, 6.67, 24.58], [-5.2, 7.01, 24.78], [1.76, 11.14, 25.08], [-2.96, 4.44, 25.31], [-4.78, 7.46, 26.26], [-2.05, 3.4, 43.15], [-2.6, 5.63, 41.71], [-0.47, 4.82, 40.3], [-2.1, 3.21, 37.55], [-2.66, 5.44, 36.31], [-4.28, 3.89, 34.81], [-2.15, 3.07, 33.56], [-2.74, 5.26, 30.84], [-0.59, 4.43, 29.46], [-2.21, 2.8, 28.12], [0.1, 11.0, 43.15], [-6.36, 4.87, 41.71], [-4.23, 4.06, 40.3], [0.05, 10.81, 37.55], [-6.42, 4.68, 36.31], [-2.13, 11.49, 34.81], [0.0, 10.67, 33.56], [-0.55, 12.87, 30.81], [-4.34, 3.65, 29.51], [-0.06, 10.46, 28.08], [-0.98, 7.2, 43.15], [-1.53, 9.43, 41.71], [0.61, 8.62, 40.3], [-1.03, 7.01, 37.55], [-1.58, 9.24, 36.31], [-3.2, 7.69, 34.81], [-1.07, 6.87, 33.56], [-1.71, 9.07, 30.87], [0.47, 8.24, 29.53], [-1.11, 6.69, 28.01], [-2.59, 14.04, 43.15], [-9.05, 7.91, 41.71], [-6.92, 7.1, 40.3], [-2.64, 13.85, 37.55], [-9.11, 7.72, 36.31], [-4.82, 14.53, 34.81], [-2.68, 13.71, 33.56], [-9.14, 7.52, 30.81], [-7.03, 6.73, 29.35], [-2.77, 13.5, 27.98], [-3.66, 10.24, 43.15], [-4.22, 12.47, 41.71], [-2.08, 11.66, 40.3], [-3.72, 10.05, 37.55], [-4.27, 12.28, 36.31], [-5.89, 10.73, 34.81], [-3.76, 9.91, 33.56], [-4.34, 12.08, 30.85], [-2.2, 11.29, 29.45], [-3.79, 9.75, 27.99], [-4.74, 6.44, 43.15], [-5.29, 8.67, 41.71], [-3.16, 7.86, 40.3], [-4.79, 6.25, 37.55], [-5.34, 8.48, 36.31], [-6.97, 6.93, 34.81], [-4.83, 6.11, 33.56], [-5.42, 8.28, 30.77], [-3.28, 7.48, 29.39], [-4.85, 5.88, 27.94], [-11.19, 8.72, 43.15], [0.08, 2.59, 41.71], [-9.6, 10.14, 40.3], [-11.24, 8.53, 37.55], [0.03, 2.4, 36.31], [4.32, 9.21, 34.81], [-11.28, 8.39, 33.56], [-0.02, 2.2, 30.88], [-9.71, 9.76, 29.48], [-11.32, 8.22, 28.06], [-6.35, 13.28, 43.15], [4.92, 7.15, 41.71], [-4.77, 14.7, 40.3], [-6.4, 13.09, 37.55], [4.87, 6.96, 36.31], [3.24, 5.41, 34.81], [-6.44, 12.95, 33.56], [-7.01, 15.11, 30.9], [-4.88, 14.32, 29.45], [-6.59, 12.79, 28.14], [-7.42, 9.48, 43.15], [-7.98, 11.71, 41.71], [-5.84, 10.9, 40.3], [-7.48, 9.29, 37.55], [-8.03, 11.52, 36.31], [-9.65, 9.97, 34.81], [-7.52, 9.15, 33.56], [-8.08, 11.32, 30.89], [-5.97, 10.52, 29.41], [-7.62, 8.96, 27.97], [2.79, 7.96, 43.15], [2.23, 10.19, 41.71], [4.37, 9.38, 40.3], [2.73, 7.77, 37.55], [2.18, 10.0, 36.31], [0.56, 8.45, 34.81], [2.69, 7.63, 33.56], [2.13, 9.71, 30.95], [4.26, 8.96, 29.5], [2.58, 7.45, 28.08], [1.71, 4.16, 43.15], [1.16, 6.39, 41.71], [3.29, 5.58, 40.3], [1.66, 3.97, 37.55], [1.1, 6.2, 36.31], [-0.52, 4.65, 34.81], [1.62, 3.83, 33.56], [1.01, 6.0, 30.89], [3.12, 5.22, 29.49], [1.54, 3.62, 28.04]], "largest_force_eV_per_A": 0.051}, "notes_on_the_results": {"warnings": ["Bi₄Si₃O₁₂'s bare levels, and so the dipole, are those of its partly filled plane, and may be far from a real surface's. So may the line-up, where the crystals hardly bond.", "Alone, the slab of Bi₄Si₃O₁₂ has rearranged, moving an atom of O by 1.2 Å. Its bare levels are that slab's, and the work is measured against it.", "The comparison with measurements had no search of the whole zone, and took every spin–orbit shift from r²SCAN, so it doesn't test how the edges of Bi₄Si₃O₁₂ are found here."]}, "run_times": ["structure search with the learned potential PET-MAD and D3 (300 atoms): 1,172 s on 16 vCPUs (AMD EPYC).", "r²SCAN+rVV10 potentials and edges of a bulk crystal in our DFT code (38 atoms): 25 s on 16 vCPUs (AMD EPYC).", "HSE06 band edges of a bulk crystal in our DFT code (38 atoms): 42 s on 60 vCPUs (AMD EPYC).", "r²SCAN+rVV10 relaxation of a slab in our DFT code, 3 runs (110 to 300 atoms): 101 to 3,662 s each on 16 vCPUs (AMD EPYC, Intel Xeon).", "r²SCAN+rVV10 single point of a slab in our DFT code (300 atoms): 512 s on 60 vCPUs (AMD EPYC).", "r²SCAN+rVV10 single point of a slab in our DFT code, 2 runs (110 to 190 atoms): 142 to 162 s each on 16 vCPUs (AMD EPYC, Intel Xeon).", "HSE06 band edges of Bi₄Si₃O₁₂, at listed points and over the zone, in our DFT code (38 atoms): 83 s on 16 vCPUs (Intel Xeon).", "HSE06 band edges of Bi₄Si₃O₁₂ over the zone, without and with spin–orbit coupling, each started from r²SCAN, in our DFT code (38 atoms): 3,776 s on 16 vCPUs (Intel Xeon)."]}